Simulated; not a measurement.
{"material": "Pnma BaH₂(100) on Fm-3m BaTe(100)", "family": "junctions of semiconductors and insulators", "design": {"substrate": "BaTe", "film": "BaH2", "fit": 1}, "method": "One abrupt interface between two stoichiometric slabs in vacuum, at 0 K, with the film strained to the substrate. Indices are on the axes of each space group's standard setting. Each crystal was relaxed beforehand in r²SCAN+rVV10 in VASP. The learned potential PET-MAD ranked its faces and endings, and with D3 chose the arrangement, and but for magnetic metals and some other magnets set the film's thinning and inner displacements and each slab's far face, which DFT holds as they are. r²SCAN+rVV10 in our DFT code (PAW, 480 eV, dipole correction) relaxed up to 6 Å on each side of the interface, and the same atoms of each slab alone, for up to three pairs of endings. The values are those of the pair with the highest work of separation less the cost of its two cuts, which is the potential's less what the bare slabs gain in DFT. Band edges are those of the unstrained bulk crystals in HSE06, plus any spin–orbit shift from r²SCAN in VASP, lined up by the atoms' potentials in each slab's middle, and followed to the interface along any field there.", "check_against_measurements": {"summary": "The valence offsets were compared with published measurements on 103 pairs, whatever face was measured, and the conduction offsets on 40, many of them derived from measured gaps. They were 0.91 and 0.93 eV off (root mean square). Half of the valence offsets were within 0.38 eV, but 19 missed by over 1 eV, and the worst by 3.9 eV. Sorted afterwards, those with a face that is said to be made neutral by a partly filled plane, or with a warning of a field, did no better than predicting no change, and those with a gap of over 6 eV were about 1.2 eV off. The work and the dipole are unchecked. About a fifth of the library was added after this comparison: most of its magnets, ordered alloys and semimetals, every crystal of over 24 atoms, and those with Pr, Nd or a noble gas.", "properties": {"valence offset": {"bar": "missed, with a mean error in a change of 0.92 eV, against a bar of 0.35 and 1.76 for predicting no change", "least_change_taken_as_resolved": "0.95 eV"}, "conduction offset": {"bar": "missed, with a mean error in a change of 0.70 eV, against a bar of 0.35 and 1.42 for predicting no change", "least_change_taken_as_resolved": "0.95 eV"}}}, "known_limit": "Our DFT code often warns that a k-mesh, which is shifted off Γ, lacks the crystal's symmetry. For 107 bulk crystals with that warning, the HSE06 gaps were within 0.1 eV of VASP's. Its effect on the slabs is untested.", "warnings": ["Nothing tests how far the two crystals would react in time, or whether this interface could be grown. Other faces, endings or oxygen contents can give very different values."], "caution": "Some of these results are doubtful; see the notes after them.", "substrate": {"formula": "BaTe", "space_group": "Fm-3m", "lattice_lengths_A": [7.02, 7.02, 7.02], "face": "(100)", "cells_in_the_ending": 1, "outer_planes_before_relaxing": "BaTe, BaTe at 3.5 Å", "on_the_relaxed_bare_face": "each element's outermost atom lies at a depth of 0.0 Å for Te and 0.1 Å for Ba", "hse06_gap_eV": 2.04, "r2scan_rvv10_gap_without_spin_orbit_coupling_eV": 1.92, "spin_orbit_coupling_included": true, "bare_ionisation_energy_eV": 4.57, "bare_electron_affinity_eV": 2.53}, "film": {"formula": "BaH2", "space_group": "Pnma", "lattice_lengths_A": [6.746, 4.127, 7.827], "face": "(100)", "cells_in_the_ending": 1, "outer_planes_before_relaxing": "H, H at 0.8 Å, Ba₂ at 1.5 Å, H at 2.2 Å", "on_the_relaxed_bare_face": "each element's outermost atom lies at a depth of 0.0 Å for H and 0.9 Å for Ba", "note": "The lattice lengths are the unstrained crystal's, and the bare levels the strained film's.", "hse06_gap_eV": 3.88, "r2scan_rvv10_gap_without_spin_orbit_coupling_eV": 3.29, "spin_orbit_coupling_included": true, "bare_ionisation_energy_eV": 5.59, "bare_electron_affinity_eV": 1.71}, "fit": "4 cells of BaH₂(100) on 5 of BaTe(100), with [021] along [01-3], in 123.2 Å² and 204 atoms; the film is strained by +0.3% and −4.9% in the plane and +1.4% along its normal", "values": {"valence_offset_eV": -0.41, "conduction_offset_eV": 1.43, "work_of_separation_J_per_m2": 0.57, "shortest_distance_across_A": 2.45, "interface_dipole_eV": 0.61, "alignment": "straddling (type I), with the lower conduction edge in BaTe and the higher valence edge in BaTe"}, "standard_errors": {}, "definitions": {"valence_offset_eV": "The film's valence edge less the substrate's.", "conduction_offset_eV": "The film's conduction edge less the substrate's.", "work_of_separation_J_per_m2": "The energy to part the interface into two relaxed slabs, with the film still strained.", "shortest_distance_across_A": "The shortest distance between an atom of the substrate and one of the film.", "interface_dipole_eV": "How far joining raises the film's levels against the substrate's, from where a common vacuum level puts them."}, "search": ["the learned potential PET-MAD, with D3's dispersion, relaxed 32 placings, and has a work of separation of 0.58 J/m² for this one", "BaTe ends, before relaxing and in one cell of its face, in BaTe, BaTe at 3.5 Å", "BaH₂ ends, before relaxing and in one cell of its face, in H, H at 0.8 Å, Ba₂ at 1.5 Å, H at 2.2 Å"], "other_endings": [], "bonding": "shortest distance across 2.45 Å (H–Ba, the film's atom first); contacts within 1.17 times their covalent radii and 0.7 Å of both atoms' shortest: H–Ba 4.9 per nm² at 2.45–2.68 Å, Ba–Te 5.7 per nm² at 3.72–4.13 Å", "structure": {"cell_A": [[4.964, 9.928, 0.0], [-9.928, 4.964, 0.0], [0.0, 0.0, 53.76]], "symbols": "Ba Te Ba Te Ba Te Ba Te Ba Te Ba Te Ba Te Ba Te Ba Te Ba Te Ba Te Ba Te Ba Te Ba Te Ba Te Ba Te Ba Te Ba Te Ba Te Ba Te Ba Te Ba Te Ba Te Ba Te Ba Te Ba Te Ba Te Ba Te Ba Te Ba Te H H Ba Ba H H H H Ba Ba H H H H Ba Ba H H H H Ba Ba H H H H Ba Ba H H H H Ba Ba H H H H Ba Ba H H H H Ba Ba H H H H Ba Ba H H H H Ba Ba H H H H Ba Ba H H H H Ba Ba H H H H Ba Ba H H H H Ba Ba H H H H Ba Ba H H H H Ba Ba H H H H Ba Ba H H H H Ba Ba H H H H Ba Ba H H H H Ba Ba H H H H Ba Ba H H H H Ba Ba H H H H Ba Ba H H H H Ba Ba H H", "substrate_atoms": 60, "positions_from_the_learned_potential_A": [[-2.48, 7.45, 7.31], [-4.96, 4.97, 7.23], [-4.96, 4.97, 10.71], [-2.48, 7.45, 10.73], [-2.48, 7.45, 14.23], [-4.96, 4.96, 14.23], [-4.96, 4.96, 17.74], [-2.48, 7.45, 17.74], [-2.46, 7.46, 21.22], [-4.94, 4.99, 21.15], [-4.9, 5.0, 24.52], [-2.45, 7.49, 25.02], [-2.48, 12.41, 7.31], [-4.96, 9.93, 7.23], [-4.96, 9.93, 10.71], [-2.48, 12.42, 10.73], [-2.48, 12.41, 14.23], [-4.96, 9.93, 14.23], [-4.96, 9.93, 17.74], [-2.48, 12.41, 17.74], [-2.47, 12.44, 21.24], [-4.94, 9.95, 21.23], [-4.92, 10.03, 24.64], [-2.39, 12.46, 25.04], [-7.44, 7.45, 7.31], [-9.92, 4.97, 7.23], [-9.92, 4.97, 10.71], [-7.44, 7.45, 10.73], [-7.45, 7.45, 14.23], [-0.0, 0.0, 14.23], [0.0, 0.0, 17.74], [-7.45, 7.45, 17.74], [-7.43, 7.46, 21.26], [-9.9, 4.96, 21.33], [-9.89, 4.99, 24.91], [-7.32, 7.55, 24.99], [2.49, 7.45, 7.31], [0.0, 4.97, 7.23], [0.01, 4.97, 10.71], [2.49, 7.45, 10.73], [2.48, 7.45, 14.23], [0.0, 4.96, 14.23], [-0.0, 4.96, 17.74], [2.48, 7.45, 17.74], [2.5, 7.46, 21.26], [0.02, 4.98, 21.22], [0.01, 4.9, 24.64], [2.41, 7.37, 24.98], [-2.48, 2.49, 7.31], [0.0, 9.93, 7.23], [0.01, 9.93, 10.71], [-2.48, 2.49, 10.73], [-2.48, 2.48, 14.23], [0.0, 9.93, 14.23], [-0.0, 9.93, 17.74], [-2.48, 2.48, 17.74], [-2.45, 2.46, 21.23], [-0.0, 9.93, 21.2], [0.01, 9.94, 24.6], [-2.48, 2.46, 24.78], [-7.19, 7.94, 46.53], [-2.75, 9.43, 46.31], [0.66, 4.36, 45.59], [-5.01, 8.67, 45.29], [-6.95, 10.09, 44.57], [-4.12, 11.04, 43.98], [-8.29, 7.58, 43.45], [-5.35, 8.56, 42.71], [-7.41, 9.94, 42.02], [-3.04, 9.33, 41.92], [0.23, 4.21, 41.21], [-5.19, 10.68, 40.48], [-7.2, 7.94, 40.01], [-2.69, 9.46, 39.29], [0.58, 4.34, 38.6], [-5.0, 8.69, 38.47], [-7.04, 10.08, 37.79], [-4.1, 11.05, 37.06], [-8.29, 7.58, 36.59], [-5.36, 8.55, 35.86], [-7.39, 9.94, 35.18], [-3.05, 9.32, 35.05], [0.23, 4.21, 34.37], [-5.19, 10.68, 33.64], [-7.2, 7.94, 33.17], [-2.69, 9.46, 32.45], [0.58, 4.35, 31.74], [-4.98, 8.67, 31.57], [-7.05, 10.04, 30.84], [-4.22, 10.94, 30.3], [-8.35, 7.67, 29.63], [-5.31, 8.42, 28.91], [-7.33, 9.95, 28.19], [-2.8, 9.43, 28.24], [0.1, 4.5, 27.24], [-4.91, 10.56, 27.16], [-5.95, 4.22, 46.53], [-1.51, 5.71, 46.31], [-8.03, 5.6, 45.59], [-3.76, 4.95, 45.29], [-5.71, 6.37, 44.57], [-2.87, 7.31, 43.98], [-7.05, 3.85, 43.45], [-4.11, 4.83, 42.71], [-6.17, 6.22, 42.02], [-1.8, 5.6, 41.92], [-8.46, 5.45, 41.21], [-3.94, 6.95, 40.48], [-5.96, 4.22, 40.01], [-1.45, 5.73, 39.29], [-8.11, 5.58, 38.6], [-3.76, 4.96, 38.47], [-5.79, 6.35, 37.79], [-2.86, 7.33, 37.06], [-7.05, 3.85, 36.59], [-4.12, 4.82, 35.86], [-6.15, 6.22, 35.18], [-1.81, 5.6, 35.05], [-8.46, 5.45, 34.37], [-3.94, 6.95, 33.64], [-5.96, 4.22, 33.17], [-1.45, 5.73, 32.45], [-8.12, 5.59, 31.78], [-3.78, 4.96, 31.66], [-5.84, 6.37, 30.94], [-2.78, 7.4, 30.17], [-7.21, 4.08, 29.78], [-4.28, 4.93, 29.26], [-6.35, 6.13, 28.32], [-2.13, 5.64, 28.16], [-8.66, 5.35, 27.31], [-4.55, 4.96, 26.96], [0.26, 10.43, 46.53], [-0.26, 1.98, 46.31], [-1.82, 11.8, 45.59], [2.44, 11.15, 45.29], [-4.47, 2.64, 44.57], [-1.63, 3.59, 43.98], [-0.85, 10.06, 43.45], [2.09, 11.04, 42.71], [-4.92, 2.5, 42.02], [-0.56, 1.88, 41.92], [-2.26, 11.65, 41.21], [-2.7, 3.23, 40.48], [0.24, 10.43, 40.01], [-0.21, 2.01, 39.29], [-1.9, 11.79, 38.6], [2.45, 11.17, 38.47], [-4.55, 2.63, 37.79], [-1.62, 3.61, 37.06], [-0.84, 10.06, 36.59], [2.09, 11.03, 35.86], [-4.91, 2.49, 35.18], [-0.57, 1.87, 35.05], [-2.26, 11.65, 34.37], [-2.7, 3.23, 33.64], [0.24, 10.43, 33.17], [-0.21, 2.01, 32.45], [-1.91, 11.77, 31.58], [2.43, 11.18, 31.62], [-4.55, 2.65, 30.88], [-1.57, 3.68, 30.35], [-0.71, 9.8, 29.85], [2.06, 11.07, 29.07], [-4.83, 2.6, 28.17], [-0.65, 2.01, 28.21], [-2.18, 11.68, 28.86], [-2.54, 3.4, 27.9], [1.5, 6.7, 46.53], [-3.99, 13.15, 46.31], [-0.58, 8.08, 45.59], [3.68, 7.43, 45.29], [1.73, 8.85, 44.57], [4.57, 9.79, 43.98], [0.4, 6.34, 43.45], [3.33, 7.32, 42.71], [1.28, 8.7, 42.02], [-4.28, 13.05, 41.92], [-1.01, 7.93, 41.21], [3.5, 9.44, 40.48], [1.48, 6.7, 40.01], [-3.93, 13.18, 39.29], [-0.66, 8.06, 38.6], [3.69, 7.45, 38.47], [1.65, 8.83, 37.79], [4.58, 9.81, 37.06], [0.4, 6.33, 36.59], [3.33, 7.31, 35.86], [1.3, 8.7, 35.18], [-4.29, 13.04, 35.05], [-1.01, 7.93, 34.37], [3.5, 9.44, 33.64], [1.48, 6.7, 33.17], [-3.93, 13.18, 32.45], [-0.61, 8.05, 31.78], [-6.21, 12.36, 31.63], [1.72, 8.8, 30.96], [4.54, 9.8, 30.25], [0.35, 6.42, 29.57], [3.37, 7.21, 29.06], [1.51, 8.77, 28.34], [-4.26, 12.96, 28.26], [-0.4, 10.01, 27.11], [3.78, 9.61, 27.23]], "relaxed_positions_A": [[-2.48, 7.45, 7.31], [-4.96, 4.97, 7.23], [-4.96, 4.97, 10.71], [-2.48, 7.45, 10.73], [-2.48, 7.45, 14.23], [-4.96, 4.96, 14.23], [-4.96, 4.96, 17.74], [-2.48, 7.45, 17.74], [-2.46, 7.45, 21.26], [-4.94, 4.98, 21.15], [-4.9, 4.97, 24.56], [-2.44, 7.47, 25.0], [-2.48, 12.41, 7.31], [-4.96, 9.93, 7.23], [-4.96, 9.93, 10.71], [-2.48, 12.42, 10.73], [-2.48, 12.41, 14.23], [-4.96, 9.93, 14.23], [-4.96, 9.93, 17.74], [-2.48, 12.41, 17.74], [-2.47, 12.43, 21.28], [-4.94, 9.94, 21.22], [-4.92, 10.0, 24.67], [-2.41, 12.44, 24.94], [-7.44, 7.45, 7.31], [-9.92, 4.97, 7.23], [-9.92, 4.97, 10.71], [-7.44, 7.45, 10.73], [-7.45, 7.45, 14.23], [0.0, 0.0, 14.23], [0.0, 0.0, 17.74], [-7.45, 7.45, 17.74], [-7.44, 7.45, 21.29], [-9.9, 4.96, 21.3], [-9.89, 4.97, 24.93], [-7.33, 7.53, 24.92], [2.49, 7.45, 7.31], [0.0, 4.97, 7.23], [0.01, 4.97, 10.71], [2.49, 7.45, 10.73], [2.48, 7.45, 14.23], [0.0, 4.96, 14.23], [0.0, 4.96, 17.74], [2.48, 7.45, 17.74], [2.51, 7.46, 21.3], [0.01, 4.97, 21.21], [0.02, 4.89, 24.67], [2.43, 7.36, 24.93], [-2.48, 2.49, 7.31], [0.0, 9.93, 7.23], [0.01, 9.93, 10.71], [-2.48, 2.49, 10.73], [-2.48, 2.48, 14.23], [0.0, 9.93, 14.23], [0.0, 9.93, 17.74], [-2.48, 2.48, 17.74], [-2.45, 2.46, 21.24], [-0.01, 9.92, 21.19], [0.03, 9.94, 24.62], [-2.47, 2.44, 24.74], [-7.21, 7.95, 46.56], [-2.77, 9.43, 46.34], [0.64, 4.36, 45.62], [-5.02, 8.68, 45.32], [-6.97, 10.09, 44.6], [-4.13, 11.04, 44.0], [-8.31, 7.58, 43.48], [-5.37, 8.56, 42.74], [-7.43, 9.95, 42.05], [-3.06, 9.33, 41.95], [0.21, 4.21, 41.24], [-5.21, 10.68, 40.51], [-7.22, 7.95, 40.04], [-2.71, 9.46, 39.32], [0.56, 4.35, 38.63], [-5.02, 8.69, 38.49], [-7.05, 10.08, 37.81], [-4.12, 11.06, 37.09], [-8.31, 7.58, 36.62], [-5.38, 8.55, 35.89], [-7.41, 9.94, 35.21], [-3.07, 9.33, 35.08], [0.21, 4.21, 34.4], [-5.21, 10.68, 33.67], [-7.22, 7.95, 33.2], [-2.71, 9.46, 32.48], [0.57, 4.36, 31.78], [-5.0, 8.67, 31.61], [-7.06, 10.05, 30.86], [-4.23, 10.93, 30.27], [-8.32, 7.69, 29.68], [-5.27, 8.42, 28.88], [-7.32, 9.94, 28.27], [-2.81, 9.42, 28.3], [0.13, 4.51, 27.25], [-4.91, 10.56, 27.17], [-5.97, 4.23, 46.56], [-1.53, 5.71, 46.34], [-8.05, 5.6, 45.62], [-3.78, 4.95, 45.32], [-5.73, 6.37, 44.6], [-2.89, 7.32, 44.0], [-7.07, 3.86, 43.48], [-4.13, 4.84, 42.74], [-6.18, 6.22, 42.05], [-1.82, 5.61, 41.95], [-8.48, 5.45, 41.24], [-3.96, 6.96, 40.51], [-5.98, 4.23, 40.04], [-1.47, 5.74, 39.32], [-8.12, 5.59, 38.63], [-3.78, 4.97, 38.49], [-5.81, 6.36, 37.81], [-2.88, 7.33, 37.09], [-7.07, 3.86, 36.62], [-4.14, 4.83, 35.89], [-6.17, 6.22, 35.21], [-1.83, 5.6, 35.08], [-8.48, 5.45, 34.4], [-3.96, 6.96, 33.67], [-5.98, 4.23, 33.2], [-1.47, 5.74, 32.48], [-8.14, 5.6, 31.83], [-3.79, 4.97, 31.72], [-5.86, 6.36, 30.96], [-2.81, 7.41, 30.2], [-7.22, 4.07, 29.81], [-4.3, 4.94, 29.29], [-6.36, 6.13, 28.38], [-2.12, 5.64, 28.22], [-8.64, 5.34, 27.27], [-4.58, 4.97, 26.99], [0.24, 10.43, 46.56], [-0.28, 1.99, 46.34], [-1.84, 11.81, 45.62], [2.42, 11.16, 45.32], [-4.49, 2.65, 44.6], [-1.65, 3.6, 44.0], [-0.86, 10.06, 43.48], [2.07, 11.04, 42.74], [-4.94, 2.5, 42.05], [-0.58, 1.89, 41.95], [-2.27, 11.66, 41.24], [-2.72, 3.24, 40.51], [0.22, 10.43, 40.04], [-0.23, 2.02, 39.32], [-1.92, 11.79, 38.63], [2.43, 11.17, 38.49], [-4.57, 2.63, 37.81], [-1.64, 3.61, 37.09], [-0.86, 10.06, 36.62], [2.07, 11.04, 35.89], [-4.93, 2.5, 35.21], [-0.58, 1.88, 35.08], [-2.27, 11.66, 34.4], [-2.72, 3.24, 33.67], [0.22, 10.43, 33.2], [-0.23, 2.02, 32.48], [-1.92, 11.79, 31.65], [2.41, 11.18, 31.67], [-4.56, 2.65, 30.91], [-1.58, 3.7, 30.31], [-0.67, 9.85, 29.86], [2.07, 11.09, 29.1], [-4.85, 2.59, 28.26], [-0.63, 2.01, 28.26], [-2.22, 11.68, 28.84], [-2.54, 3.4, 27.86], [1.48, 6.71, 46.56], [-4.01, 13.16, 46.34], [-0.6, 8.09, 45.62], [3.66, 7.44, 45.32], [1.71, 8.85, 44.6], [4.55, 9.8, 44.0], [0.38, 6.34, 43.48], [3.31, 7.32, 42.74], [1.26, 8.71, 42.05], [-4.3, 13.05, 41.95], [-1.03, 7.93, 41.24], [3.48, 9.44, 40.51], [1.47, 6.71, 40.04], [-3.95, 13.19, 39.32], [-0.68, 8.07, 38.63], [3.67, 7.45, 38.49], [1.63, 8.84, 37.81], [4.56, 9.82, 37.09], [0.38, 6.34, 36.62], [3.31, 7.31, 35.89], [1.28, 8.7, 35.21], [-4.31, 13.05, 35.08], [-1.03, 7.93, 34.4], [3.48, 9.44, 33.67], [1.47, 6.71, 33.2], [-3.95, 13.19, 32.48], [-0.63, 8.06, 31.82], [-6.24, 12.37, 31.69], [1.7, 8.8, 30.98], [4.52, 9.8, 30.23], [0.33, 6.44, 29.55], [3.36, 7.21, 29.1], [1.51, 8.78, 28.4], [-4.29, 12.97, 28.31], [-0.4, 10.0, 27.11], [3.75, 9.63, 27.2]], "largest_force_eV_per_A": 0.014}, "notes_on_the_results": {"warnings": ["The joined cell has rearranged, moving an atom of H in BaH₂ by 2.2 Å, and another search could end elsewhere."]}, "run_times": ["structure search with the learned potential PET-MAD and D3 (204 atoms): 344 s on 16 vCPUs (AMD EPYC).", "r²SCAN+rVV10 potentials and edges of a bulk crystal in our DFT code, 2 runs (2 to 12 atoms): 6 to 9 s each on 16 vCPUs (AMD EPYC).", "HSE06 band edges of a bulk crystal in our DFT code, 2 runs (2 to 12 atoms): 9 to 14 s each on 16 vCPUs (AMD EPYC, Intel Xeon).", "r²SCAN+rVV10 relaxation of a slab in our DFT code, 3 runs (60 to 204 atoms): 53 to 805 s each on 16 vCPUs (AMD EPYC, Intel Xeon).", "r²SCAN+rVV10 single point of a slab in our DFT code, 3 runs (60 to 204 atoms): 27 to 137 s each on 16 vCPUs (AMD EPYC, Intel Xeon)."]}